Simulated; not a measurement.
{"property": "migration barrier, by several methods", "host": "Al2O3", "host_structure": "θ-phase", "defect": "vacancy of O", "charge": 2, "unpaired_electrons": 0, "definition": "One hop of an atom of O into the fully charged vacancy, over the second shortest distance between two sites of that element (in r²SCAN's perfect crystal, 2.57 Å), counted from the lower of its two ends. It had one elastic band, and no other path or form was sought, so it needn't be the barrier to long-range diffusion. That charge needn't be the stable one. This hop joins two 4-fold coordinated sites. That element also has another sort of site, where the vacancy's energy isn't compared here.", "in_every_method": "The structures are r²SCAN's, in fixed supercells on the host's r²SCAN lattice, and the other methods' values are at those. A method shares the doubts of those that it builds on. There is no zero-point, thermal or spin–orbit term, and the two functionals have no added dispersion term. The supercells have no spin polarisation. A charged cell has a uniform background, and no correction, which would nearly cancel in a barrier.", "check_against_measurements": "The measured barriers were in cubic halides, LiH, MgO and SrTiO₃, and all but one were under 1 eV, so they say little of other oxides, nitrides or higher charges, whose errors may be several times as large.", "methods": [{"method": "r²SCAN", "program": "dft", "how": "Plane-wave PAW DFT at 520 eV, in 240 sites. The structures were relaxed with Γ alone, and the value is from single points with one mean-value k-point.", "known_error": "It missed 18 measured barriers of vacancies in simple salts and oxides by 0.10 eV on average (at worst 0.34 too low).", "barrier_eV": 1.92, "energies_of_the_band's_images_as_relaxed_eV": [0.0, 0.98, 1.32, 1.92, 1.32, 0.98, 0.0]}, {"method": "HSE06", "program": "dft", "how": "r²SCAN's value, plus the change from r²SCAN to HSE06 in self-consistent single points, in 100 sites at 520 eV with 2×2×2 k-points.", "known_error": "It missed 18 measured barriers of vacancies in simple salts and oxides by 0.12 eV on average (at worst 0.38 too low).", "barrier_eV": 1.77}, {"method": "RPA+ on r²SCAN's orbitals", "program": "dft", "how": "r²SCAN's value, plus the change from r²SCAN to exact exchange with random-phase correlation and a local short-range correction, evaluated once on r²SCAN's orbitals. That is for the whole cell of 100 sites at 500 eV, without the cores' correlation, at the one k-point (½, ½, 0).", "known_error": "It missed 18 measured barriers of vacancies in simple salts and oxides by 0.09 eV on average (at worst 0.33 too low). Another k-point moved its change by up to 0.24 eV in a test with a small gap, and by 0.03 or less in four others.", "barrier_eV": 2.09, "each_run_with_its_scf": ["9.1 minutes on 32 vCPUs, with 17 GiB", "10.2 minutes on 32 vCPUs, with 17 GiB"]}, {"method": "RPA+ on HSE06's orbitals", "program": "dft", "how": "HSE06's value, plus the change from HSE06 to exact exchange with random-phase correlation and a local short-range correction, evaluated once on HSE06's orbitals. That is for the whole cell of 100 sites at 500 eV, without the cores' correlation, at the one k-point (½, ½, 0).", "known_error": "It missed 18 measured barriers of vacancies in simple salts and oxides by 0.09 eV on average (at worst 0.34 too low). Other k-points moved its change by up to 0.05 eV in five hops in Si and Ge.", "barrier_eV": 2.07, "each_run_with_its_scf": ["11.9 minutes on 32 vCPUs, with 27 GiB", "11.5 minutes on 32 vCPUs, with 27 GiB"]}, {"method": "CCSD(T) embedded in RPA+", "program": "dft", "how": "The value in RPA+ on HSE06's orbitals, plus the change when coupled cluster with singles, doubles and perturbative triples replaces it for 56 electrons on and around 7 O and 4 Al, in the same cell and at the same k-point. It keeps about 8 to 11 virtual natural orbitals for each occupied one, with an MP2 correction for more. The rest of the crystal stays in RPA+.", "known_error": "It missed 18 measured barriers of vacancies in simple salts and oxides by 0.09 eV on average (at worst 0.34 too low). A larger region or more virtual orbitals moved it by up to 0.03 eV in five simple closed-shell hops.", "barrier_eV": 2.05, "each_run_with_its_scf_and_rpa": ["28.1 minutes on 32 vCPUs, with 36 GiB", "36.2 minutes on 32 vCPUs, with 36 GiB"]}], "warnings_in_those_runs": {"correlation_precision": "With these settings, the correlated method runs partly below double precision."}, "structures": {"about": "r²SCAN's places in the smaller cell, in Å, of the atoms near the change, at the minimum and then at the saddle, where like atoms are paired by nearness. A star marks CCSD(T)'s region.", "unit_cell_ang": [[0.0, 2.909, 0.0], [-1.365, 0.0, 5.451], [5.903, -1.455, 0.0]], "supercell_ang": [[4.539, -7.273, 5.452], [-4.539, -7.273, -5.452], [2.729, 0.0, -10.903]], "atoms": ["O* 0.00 0.00 0.00 → 0.92 -0.65 -0.37", "Al* -1.37 0.07 1.23 → -2.20 0.07 1.71", "Al* -0.11 -1.38 -1.42 → 0.05 -1.37 -1.62", "Al* 1.73 0.24 0.79 → 1.80 0.08 0.88", "O* -2.30 -1.38 0.92 → -2.32 -1.42 0.86", "O* -0.95 0.08 2.93 → -1.02 0.08 2.97", "O* -2.29 1.53 0.94 → -2.31 1.58 0.89", "O* -4.44 0.08 1.77 → -4.16 0.08 1.77", "Al* 0.10 1.53 -1.36 → 0.20 1.62 -1.53", "O* 1.52 -1.38 1.67 → 1.49 -1.44 1.88", "O* 0.43 0.03 -2.46 → 0.36 0.14 -2.61", "O 1.90 1.52 -0.68 → 1.90 1.68 -0.77", "O 0.00 -2.75 0.00 → -0.05 -2.98 0.04", "O -3.11 -1.38 3.76 → -3.12 -1.34 3.72", "Al 1.73 -3.00 0.79 → 1.65 -2.92 0.79", "O -3.13 1.56 3.77 → -3.14 1.53 3.73", "Al -4.04 0.09 3.47 → -4.13 0.09 3.57", "Al -4.14 1.55 0.67 → -4.15 1.62 0.59", "Al -4.16 -1.38 0.64 → -4.16 -1.45 0.55", "O 1.40 1.63 1.84 → 1.39 1.55 1.79", "O -1.74 1.49 -1.68 → -1.67 1.50 -1.65", "O -1.85 -1.38 -1.71 → -1.74 -1.40 -1.72", "Al -1.37 -2.82 1.23 → -1.35 -2.83 1.22", "Al -1.35 2.99 1.26 → -1.30 2.96 1.23", "Al -1.28 -1.38 4.07 → -1.26 -1.38 4.10", "Al -1.29 1.52 4.08 → -1.28 1.53 4.11", "O -0.08 2.98 -0.01 → -0.06 2.99 -0.04", "O -4.02 0.07 -0.74 → -3.99 0.06 -0.77", "O 3.55 0.10 0.95 → 3.59 0.10 0.98", "O 0.43 -2.79 -2.46 → 0.46 -2.85 -2.53"]}, "run_times": ["r²SCAN relaxation of the crystal, in the DFT code (10 atoms): 22 s on 16 vCPUs (AMD EPYC).", "r²SCAN relaxation, in the DFT code, 4 runs (99 to 239 atoms): 19 to 30 s each on 16 vCPUs (AMD EPYC).", "r²SCAN elastic band, in the DFT code, 2 runs (99 to 239 atoms): 35 to 78 s each on 32 vCPUs (AMD EPYC).", "r²SCAN single point, in the DFT code, 4 runs (99 to 239 atoms): 18 to 26 s each on 16 vCPUs (AMD EPYC, Intel Xeon).", "HSE06 single point, in the DFT code, 2 runs (99 atoms): 59 to 64 s each on 16 vCPUs (AMD EPYC).", "RPA+ single point on r²SCAN's orbitals, in the DFT code, 2 runs (99 atoms): 547 to 612 s each on 32 vCPUs (AMD EPYC).", "RPA+ single point on HSE06's orbitals, in the DFT code, 2 runs (99 atoms): 692 to 714 s each on 32 vCPUs (AMD EPYC).", "CCSD(T) within RPA+ single point on HSE06's orbitals, in the DFT code, 2 runs (99 atoms): 1,690 to 2,174 s each on 32 vCPUs (AMD EPYC)."]}